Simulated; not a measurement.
{"property": "segregation of a dopant, solute or vacancy to a planar fault", "host": "W", "host_structure": "bcc", "fault": "top of the slip by 1/2[1 -1 1] on (1 1 0)", "guest": "Li on a site of W", "series": ["Guests on sites of W at the top of the slip by 1/2[1 -1 1] on (1 1 0) in bcc W"], "definition": "A segregation energy is that of the cell with the guest at a site, less that with it at the reference, 10.2 Å from the fault's middle. A negative one means that the fault binds the guest. The crystal has slipped by 0.50 of the vector, where its energy is highest, so a negative one lowers the barrier to slip.", "method": "r²SCAN, with plane waves and PAW, in a fixed periodic cell of 120 sites, in which the faults lie 23 Å apart and the guest 9.0 Å from its images. The learned potential PET-MAD, which knows no charge, relaxed 15 starts, with the guest or its neighbours pushed off each site. r²SCAN relaxed every atom, from each ideal site, keeping each start's symmetry, with each atomic plane's centre held sideways. The plane waves faded out smoothly about a cutoff of 330 eV, with Gaussian smearing of 0.2 eV, and energies are taken to zero width. It was relaxed on 4×3×1 k-points, and its energy is on 7×6×2 (generalised). The DFT code's search for lower electronic states ran on each final structure, on the coarser mesh, and included magnetic ones. PBEsol and RPBE repeated the main sites as single points on r²SCAN's structures, at 330 and 330 eV. The structures were scaled by 0.995 for PBEsol and 1.009 for RPBE, which brings the pure host to that functional's own volume. There is no spin–orbit coupling, and no vibration or temperature. Neighbours are listed out to 3.35 Å, or to 1.22 times the nearest one's distance if that is more.", "known_errors": "These segregation energies haven't been checked against measurements. Wider or longer cells, or denser k-meshes, moved the energies of ten substitutional solutes in nonmagnetic elemental metals by 0.005 eV (5%) on average, and at most by 0.02. Larger cells weren't tried in compounds. A search with three times the starts and no symmetry changed one of 13 cases drawn at random, none of them an interstitial, by over 0.01 eV. That was Ni in TiN, by 0.06, which can leave its site in several directions. A metal's expansion is an estimate, corrected by the finer mesh's stress and a guessed stiffness, and can differ by 0.05 Å from its relaxed structure's.", "doubts": ["Some of these results are doubtful; see the notes after them."], "segregation_energy_on_the_site_nearest_the_fault's_middle_eV": {"r2SCAN": -0.645, "PBEsol": -0.482, "RPBE": -0.499}, "agreement": "The methods agree on the sign. They span 0.163, or 30% of their mean size.", "sites": [{"height_ang": -1.22, "segregation_energy_eV": {"r2SCAN": -0.645, "PBEsol": -0.482, "RPBE": -0.499}, "r2SCAN": {"without_the_guest": {"neighbours_ang": "6 W at 2.744, 2 W at 2.796, 4 W at 3.169", "bader_charge_e": 0.0}, "neighbours_ang": "1 W at 2.703, 1 W at 2.708, 1 W at 2.738, 1 W at 2.745, 2 W at 2.765, 1 W at 2.782, 1 W at 2.787, 2 W at 3.095, 1 W at 3.130, 1 W at 3.137", "move_off_the_site_ang": 0.05, "bader_charge_e": 0.82, "segregation_on_the_coarser_mesh_eV": -0.696}}, {"height_ang": -3.46, "segregation_energy_eV": {"r2SCAN": -0.062, "PBEsol": 0.018, "RPBE": -0.012}, "r2SCAN": {"without_the_guest": {"neighbours_ang": "2 W at 2.738, 6 W at 2.744, 2 W at 3.164, 4 W at 3.169", "bader_charge_e": 0.0}, "neighbours_ang": "1 W at 2.732, 1 W at 2.737, 2 W at 2.754, 3 W at 2.760, 1 W at 2.767, 2 W at 3.117, 1 W at 3.124, 1 W at 3.129, 1 W at 3.138, 1 W at 3.146", "move_off_the_site_ang": 0.01, "bader_charge_e": 0.83, "segregation_on_the_coarser_mesh_eV": -0.065}}, {"height_ang": -5.69, "segregation_energy_eV": {"r2SCAN": 0.056}, "r2SCAN": {"without_the_guest": {"neighbours_ang": "2 W at 2.738, 6 W at 2.744, 4 W at 3.166, 2 W at 3.169", "bader_charge_e": 0.0}, "neighbours_ang": "2 W at 2.745, 3 W at 2.751, 2 W at 2.756, 1 W at 2.759, 3 W at 3.126, 1 W at 3.129, 1 W at 3.137, 1 W at 3.145", "move_off_the_site_ang": 0.01, "bader_charge_e": 0.83, "segregation_on_the_coarser_mesh_eV": 0.061}}, {"height_ang": -7.93, "segregation_energy_eV": {"r2SCAN": 0.037}, "r2SCAN": {"without_the_guest": {"neighbours_ang": "8 W at 2.745, 6 W at 3.169", "bader_charge_e": 0.0}, "neighbours_ang": "3 W at 2.750, 5 W at 2.757, 4 W at 3.129, 1 W at 3.134, 1 W at 3.144", "move_off_the_site_ang": 0.01, "bader_charge_e": 0.83, "segregation_on_the_coarser_mesh_eV": 0.06}}, {"height_ang": -10.18, "role": "the reference", "stands_at_eV": 0.0, "r2SCAN": {"without_the_guest": {"neighbours_ang": "8 W at 2.744, 6 W at 3.169", "bader_charge_e": 0.0}, "neighbours_ang": "3 W at 2.750, 5 W at 2.757, 2 W at 3.127, 3 W at 3.133, 1 W at 3.143", "move_off_the_site_ang": 0.0, "bader_charge_e": 0.83}}], "change_in_the_fault's_energy_for_each_percent_of_those_sites_mJ_per_m2": {"about": "It's an estimate for dilute guests spread at random, with no segregation. One part sums the energies on the 6 atomic planes of W nearest the fault, and is uncertain by about 5.0, from the reference alone. The other is from the clean fault's energies in the DFT code under biaxial strains of ±2%, as each per cent changes the lattice by −0.06%, taken as alike along all axes.", "r2SCAN": -30.5, "its_parts": {"from_the_sites": -29.4, "from_the_lattice": -1.1}}, "relaxation_volume_at_the_reference_from_the_cell's_pressure_r2SCAN_ang3": -2.9, "clean_fault_r2SCAN": {"energy_mJ_per_m2": 1942, "expansion_along_the_normal_ang": 0.18, "volume_for_each_site_ang3": 16.04}, "perfect_crystal_r2SCAN": {"space_group": "Im-3m (229)", "unstrained_cell_to_which_the_indices_refer": {"a_ang": 3.169, "b_ang": 3.169, "c_ang": 3.169, "alpha": 90.0, "beta": 90.0, "gamma": 90.0}, "bulk_modulus_at_fixed_shape_and_sites_GPa": 319}, "structures_r2SCAN": {"about": "The atoms are those nearest the guest, in Å from it, with z along the fault's normal.", "cell_ang": [[7.318, -5.175, 0.0], [1.83, 10.35, 0.0], [0.457, -1.294, 22.59]], "at_a_height_of_-1.22_ang": ["Li 0.000 0.000 0.000", "W 0.915 1.297 -2.188", "W -0.924 -1.300 -2.188", "W 2.736 -0.009 0.089", "W -2.744 0.004 0.088", "W -0.928 2.603 0.038", "W 0.918 -2.610 0.036", "W 1.371 -0.011 2.421", "W -1.382 0.008 2.420", "W 1.798 -1.275 -2.169", "W -1.807 1.272 -2.169", "W 1.800 2.561 0.039", "W -1.809 -2.563 0.041", "W 0.464 2.596 2.479", "W -0.475 -2.599 2.479", "W 2.279 -2.565 2.454", "W -2.284 2.563 2.461", "W -0.004 -0.001 -4.427", "W 3.657 1.289 -2.187", "W -0.008 3.881 -2.189", "W 0.000 -3.885 -2.189", "W -3.665 -1.293 -2.188", "W 3.655 -2.586 0.017", "W 3.201 2.585 2.468", "W -3.209 -2.591 2.471", "W 4.119 0.001 2.498", "W 0.454 -1.290 4.703", "W -0.462 1.287 4.704"], "at_the_reference": ["Li 0.000 0.000 0.000", "W -0.923 2.590 0.001", "W 0.918 1.294 -2.245", "W 0.918 1.293 2.248", "W 2.755 -0.009 0.000", "W -0.923 -1.305 -2.244", "W -0.922 -1.303 2.249", "W 0.919 -2.601 0.000", "W -2.759 -0.001 0.001", "W -1.808 1.273 -2.209", "W 1.805 -1.282 -2.209", "W -1.810 1.274 2.215", "W 1.806 -1.284 2.215", "W 1.811 2.558 0.000", "W -1.814 -2.567 0.000", "W -0.004 3.877 -2.232", "W 3.659 1.286 -2.233", "W -0.004 3.876 2.238", "W -0.002 -0.005 -4.477", "W -0.002 -0.004 4.478", "W 3.659 1.286 2.238", "W -3.663 -1.295 -2.233", "W 0.001 -3.886 -2.232", "W -3.663 -1.295 2.238", "W 3.657 -2.593 0.000", "W 0.000 -3.885 2.237"]}, "notes_on_the_results": {"doubts": ["The two farthest sites differ by 0.037 eV, or 6% of the largest energy near the fault, so the reference is that uncertain."]}, "run_times": ["r²SCAN relaxation of the perfect crystal, in the DFT code (1 atoms): 11 s on 8 vCPUs (AMD EPYC).", "r²SCAN single points of the perfect crystal, in the DFT code (10 atoms): 65 s on 8 vCPUs (AMD EPYC).", "r²SCAN relaxations and single points along a slip, in the DFT code (10 atoms): 634 s on 16 vCPUs (AMD EPYC).", "a search of a guest's sites and forms on the learned potential PET-MAD (120 atoms): 48 s on 16 vCPUs (AMD EPYC).", "r²SCAN runs of the wide cell without a guest, in the DFT code, 2 runs (120 atoms): 294 to 864 s each on 16 vCPUs (AMD EPYC, Intel Xeon 6975P-C).", "r²SCAN relaxation and single point of a guest at one site, in the DFT code, 5 runs (120 atoms): 1,657 to 3,324 s each on 16 vCPUs (Intel Xeon, Intel Xeon 6975P-C).", "PBEsol search for the perfect crystal's volume, in the DFT code (1 atoms): 5 s on 8 vCPUs (AMD EPYC).", "PBEsol single points on r²SCAN's structures, in the DFT code, 3 runs (120 atoms): 850 to 932 s each on 16 vCPUs (AMD EPYC 9755, Intel Xeon 6975P-C).", "RPBE search for the perfect crystal's volume, in the DFT code (1 atoms): 5 s on 8 vCPUs (AMD EPYC).", "RPBE single points on r²SCAN's structures, in the DFT code, 3 runs (120 atoms): 598 to 1,885 s each on 16 vCPUs (AMD EPYC 9755, Intel Xeon)."]}